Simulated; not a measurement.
{"formula": "TiV4S8", "space_group": "P6_3/mmc", "property": "a calculation that gave no result", "of": {"calculation": "magnetocrystalline anisotropy", "settings": {"functional": "r2SCAN", "self-consistent": false}}, "method": {"name": "magnetocrystalline anisotropy, for the crystal as relaxed in r²SCAN", "program": "dft"}, "notes": ["The remaining notes are on the crystal's structure and ground state.", "Without a U, r²SCAN can turn an insulating sulfide or selenide with moments into a metal, as r²SCAN did GaV₄S₈ in our tests, though most such metals had no gap in HSE06 either."], "caution": "The crystal's structure or ground state is in some doubt; see the notes after the results.", "structure": {"cell": {"a": 6.432, "c": 12.065}, "sites": [["Ti", "2a", 0, 0, 0], ["V", "2b", 0, 0, 0.25], ["V", "6h", 0.4929, 0.9858, 0.25], ["S", "4f", "1/3", "2/3", 0.1263], ["S", "12k", 0.1671, 0.3342, 0.6292]], "relaxed_in": "r²SCAN", "starting_structure": "a guess, made by putting other elements into another crystal's structure, and relaxing or resizing it with learned potentials"}, "ground_state": {"method": "r²SCAN", "program": "dft", "energy_above_hull_meV_per_atom": 76, "magnetic_order": "ferrimagnetic", "kind_of_order_is_decided_in_this_method": false}, "notes_on_the_results": {"notes": ["The anisotropy is not settled, since the spins' response to spin–orbit coupling comes out unstable. An unstable response may be the method's fault, or the calculated collinear order may be no minimum.", "The remaining notes are on the crystal's structure and ground state.", "DFT often gives a metal weak moments that the real one lacks, so this one's may not be real.", "In its magnetic order, a distortion shifts atoms by up to 0.02 Å, which is averaged out in the structure that is given."]}, "run_times": {"this_calculation": ["r²SCAN single point with force-theorem magnetic anisotropy, stopped by an error, 3 runs (26 atoms, 108 k-points, spin-polarised): 6.0 to 9.1 min each on 16 vCPUs (AMD EPYC), summing to 22 min."]}}